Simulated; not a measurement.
{"series": "Guests at the (11-21)[1-100] symmetric tilt boundary of Ru (hcp)", "what_changes": "the guest", "about": "These values are gathered from the members' own records, and the series may have further members that aren't given here. A pair of members is compared in the methods that have both. The methods disagree on it if two put it in opposite orders, each by more than any stated margin, and it's otherwise too close to tell if one is within that margin. Signs are counted likewise. A percentage is null where the mean size is within the margin. Agreement between methods doesn't show that they're right.", "quantities": [{"quantity": "segregation energy, in eV: the guest's lowest form at the boundary less its lowest in the bulk, so negative where it's bound", "methods_and_checks": [{"for": ["H", "B", "C", "N", "O", "F", "Mg", "Al", "Si", "P", "S", "Cl", "Sc", "Ti", "V", "Ni", "Cu", "Zn", "Ga", "Ge", "Zr", "Nb", "Mo", "Pd", "Ag", "In", "Sn", "Hf", "Ta", "W", "Re", "Pt"], "about": "r²SCAN relaxations, from a learned potential's search, with the other methods as single points on those structures, scaled to their own lattices. They're at 0 K, with one guest in a small periodic cell. In our tests on 14 cases in metals, twice the area moved the lowest segregation energy by 0.04 eV on average (6% of the mean size, and at most 0.20 eV), and the change in the work of separation by 0.05 eV on average (5% of the mean size, and at most 0.39 eV). Harder searches on other potentials found a form over 0.05 eV lower, in the bulk or at the boundary, in none of 40 random cases, and on the faces in 1 of 40. This sort missed its lab check, of segregation energies in metals. Differences between guests' enthalpies in one metal were off by 0.43 eV, or 139% of their measured size. The median of three of our higher-energy boundaries stood for a polycrystal. Ours is the lowest site's energy at 0 K, while a measurement is made hot, and averages over many sites."}, {"for": ["Cr", "Mn", "Co"], "about": "r²SCAN relaxations, from a learned potential's search, with the other methods as single points on those structures, scaled to their own lattices. They're at 0 K, with one guest in a small periodic cell. In our tests on 14 cases in metals, twice the area moved the lowest segregation energy by 0.04 eV on average (6% of the mean size, and at most 0.20 eV), and the change in the work of separation by 0.05 eV on average (5% of the mean size, and at most 0.39 eV). Harder searches on other potentials found a form over 0.05 eV lower, in the bulk or at the boundary, in none of 40 random cases, and on the faces in 1 of 40. This sort missed its lab check, of segregation energies in metals. Differences between guests' enthalpies in one metal were off by 0.43 eV, or 139% of their measured size. The median of three of our higher-energy boundaries stood for a polycrystal. Ours is the lowest site's energy at 0 K, while a measurement is made hot, and averages over many sites."}], "members": [{"member": "H", "r²SCAN": 0.01, "PBEsol": 0.01, "RPBE": 0.01}, {"member": "B", "r²SCAN": -0.35, "PBEsol": -0.35, "RPBE": -0.32}, {"member": "C", "r²SCAN": -0.34, "PBEsol": -0.32, "RPBE": -0.3}, {"member": "N", "r²SCAN": -0.55, "RPBE": -0.52}, {"member": "O", "PBEsol": -0.64}, {"member": "F", "r²SCAN": -1.14, "PBEsol": -1.16, "RPBE": -1.06}, {"member": "Mg"}, {"member": "Al"}, {"member": "Si", "r²SCAN": -0.76, "PBEsol": -0.77, "RPBE": -0.71}, {"member": "P", "r²SCAN": -1.17, "PBEsol": -1.14, "RPBE": -1.1}, {"member": "S", "r²SCAN": -1.4, "PBEsol": -1.41, "RPBE": -1.26}, {"member": "Cl", "r²SCAN": -1.13, "PBEsol": -1.13, "RPBE": -1.0}, {"member": "Sc"}, {"member": "Ti", "r²SCAN": -0.43, "PBEsol": -0.44, "RPBE": -0.39}, {"member": "V", "r²SCAN": -0.33, "PBEsol": -0.31, "RPBE": -0.28}, {"member": "Cr", "r²SCAN": -0.24, "PBEsol": -0.21, "RPBE": -0.19}, {"member": "Mn", "r²SCAN": -0.37, "PBEsol": -0.24, "RPBE": -0.28}, {"member": "Co", "r²SCAN": -0.39, "PBEsol": -0.24, "RPBE": -0.24}, {"member": "Ni", "r²SCAN": -0.41, "PBEsol": -0.42, "RPBE": -0.37}, {"member": "Cu"}, {"member": "Zn"}, {"member": "Ga"}, {"member": "Ge", "r²SCAN": -0.72, "PBEsol": -0.73, "RPBE": -0.67}, {"member": "Zr"}, {"member": "Nb", "r²SCAN": -0.36, "PBEsol": -0.36, "RPBE": -0.32}, {"member": "Mo", "r²SCAN": -0.19, "PBEsol": -0.18, "RPBE": -0.16}, {"member": "Pd", "r²SCAN": -0.27, "PBEsol": -0.26, "RPBE": -0.25}, {"member": "Ag"}, {"member": "In"}, {"member": "Sn", "PBEsol": -0.55}, {"member": "Hf", "PBEsol": -0.52}, {"member": "Ta", "r²SCAN": -0.34, "PBEsol": -0.34, "RPBE": -0.3}, {"member": "W", "r²SCAN": -0.17, "PBEsol": -0.17, "RPBE": -0.15}, {"member": "Re", "r²SCAN": -0.03, "PBEsol": -0.04, "RPBE": -0.03}, {"member": "Pt", "r²SCAN": -0.15, "PBEsol": -0.13, "RPBE": -0.14}]}, {"quantity": "change in the ideal work of separation, in eV for each guest, when the boundary is parted into two free faces, with the guest in its lowest form on or just under either face", "methods_and_checks": [{"for": ["H", "B", "C", "N", "O", "F", "Mg", "Al", "Si", "P", "S", "Cl", "Sc", "Ti", "V", "Ni", "Cu", "Zn", "Ga", "Ge", "Zr", "Nb", "Mo", "Pd", "Ag", "In", "Sn", "Hf", "Ta", "W", "Pt"], "about": "r²SCAN relaxations, from a learned potential's search, with the other methods as single points on those structures, scaled to their own lattices. They're at 0 K, with one guest in a small periodic cell. In our tests on 14 cases in metals, twice the area moved the lowest segregation energy by 0.04 eV on average (6% of the mean size, and at most 0.20 eV), and the change in the work of separation by 0.05 eV on average (5% of the mean size, and at most 0.39 eV). Harder searches on other potentials found a form over 0.05 eV lower, in the bulk or at the boundary, in none of 40 random cases, and on the faces in 1 of 40. This sort passed its lab check, of the sign of a guest's effect on cohesion in metals. Most of those measurements are loose, and the size of the change is unchecked."}, {"for": ["Cr", "Mn", "Co"], "about": "r²SCAN relaxations, from a learned potential's search, with the other methods as single points on those structures, scaled to their own lattices. They're at 0 K, with one guest in a small periodic cell. In our tests on 14 cases in metals, twice the area moved the lowest segregation energy by 0.04 eV on average (6% of the mean size, and at most 0.20 eV), and the change in the work of separation by 0.05 eV on average (5% of the mean size, and at most 0.39 eV). Harder searches on other potentials found a form over 0.05 eV lower, in the bulk or at the boundary, in none of 40 random cases, and on the faces in 1 of 40. This sort passed its lab check, of the sign of a guest's effect on cohesion in metals. Most of those measurements are loose, and the size of the change is unchecked."}], "members": [{"member": "H", "note": "In r²SCAN, on the faces, the cell without the guest is magnetic, which may be an artefact.", "r²SCAN": -1.01, "PBEsol": -0.92, "RPBE": -0.94}, {"member": "B", "note": "In r²SCAN, on the faces, the cell without the guest is magnetic, which may be an artefact.", "r²SCAN": -1.55, "PBEsol": -1.65, "RPBE": -1.32}, {"member": "C", "note": "In r²SCAN, on the faces, the cell without the guest is magnetic, which may be an artefact.", "r²SCAN": -1.38, "PBEsol": -1.34, "RPBE": -1.25}, {"member": "N", "note": "In r²SCAN, on the faces, the cell without the guest is magnetic, which may be an artefact.", "r²SCAN": -2.17, "PBEsol": -2.17, "RPBE": -2.18}, {"member": "O", "note": "In r²SCAN, on the faces, the cell without the guest is magnetic, which may be an artefact.", "r²SCAN": -3.68, "PBEsol": -3.88, "RPBE": -3.84}, {"member": "F", "note": "In r²SCAN, on the faces, the cell without the guest is magnetic, which may be an artefact.", "r²SCAN": -4.51, "PBEsol": -4.75, "RPBE": -4.54}, {"member": "Mg", "note": "In r²SCAN, on the faces, the cell without the guest is magnetic, which may be an artefact.", "r²SCAN": -1.7, "PBEsol": -1.96, "RPBE": -1.53}, {"member": "Al", "note": "In r²SCAN, on the faces, the cell without the guest is magnetic, which may be an artefact.", "r²SCAN": -0.81, "PBEsol": -0.97, "RPBE": -0.68}, {"member": "Si", "note": "In r²SCAN, on the faces, the cell without the guest is magnetic, which may be an artefact.", "r²SCAN": -1.19, "PBEsol": -1.23, "RPBE": -1.06}, {"member": "P", "note": "In r²SCAN, on the faces, the cell without the guest is magnetic, which may be an artefact.", "r²SCAN": -2.23, "PBEsol": -2.19, "RPBE": -2.06}, {"member": "S", "note": "In r²SCAN, on the faces, the cell without the guest is magnetic, which may be an artefact.", "r²SCAN": -3.58, "PBEsol": -3.42, "RPBE": -3.45}, {"member": "Cl", "note": "In r²SCAN, on the faces, the cell without the guest is magnetic, which may be an artefact.", "r²SCAN": -5.55, "PBEsol": -5.26, "RPBE": -5.42}, {"member": "Sc", "note": "In r²SCAN, on the faces, the cell without the guest is magnetic, which may be an artefact.", "r²SCAN": -1.58, "PBEsol": -1.81, "RPBE": -1.45}, {"member": "Ti", "note": "In r²SCAN, on the faces, the cell without the guest is magnetic, which may be an artefact.", "r²SCAN": -0.42, "PBEsol": -0.59, "RPBE": -0.37}, {"member": "V", "note": "In r²SCAN, on the faces, the cell without the guest is magnetic, which may be an artefact.", "r²SCAN": -0.03, "PBEsol": -0.05, "RPBE": -0.06}, {"member": "Cr", "note": "In r²SCAN, on the faces, the cell without the guest is magnetic, which may be an artefact.", "r²SCAN": -0.45, "PBEsol": 0.1, "RPBE": -0.06}, {"member": "Mn", "note": "In r²SCAN, on the faces, the cell without the guest is magnetic, which may be an artefact.", "r²SCAN": -0.82, "PBEsol": -0.4}, {"member": "Co", "note": "In r²SCAN, on the faces, the cell without the guest is magnetic, which may be an artefact.", "PBEsol": -0.29, "RPBE": -0.33}, {"member": "Ni", "note": "In r²SCAN, on the faces, the cell without the guest is magnetic, which may be an artefact.", "r²SCAN": -0.44, "PBEsol": -0.52, "RPBE": -0.48}, {"member": "Cu", "note": "In r²SCAN, on the faces, the cell without the guest is magnetic, which may be an artefact.", "r²SCAN": -0.89, "PBEsol": -1.0, "RPBE": -0.93}, {"member": "Zn", "note": "In r²SCAN, on the faces, the cell without the guest is magnetic, which may be an artefact.", "r²SCAN": -1.23, "PBEsol": -1.37, "RPBE": -1.24}, {"member": "Ga", "note": "In r²SCAN, on the faces, the cell without the guest is magnetic, which may be an artefact.", "r²SCAN": -1.38, "PBEsol": -1.49, "RPBE": -1.32}, {"member": "Ge", "note": "In r²SCAN, on the faces, the cell without the guest is magnetic, which may be an artefact.", "r²SCAN": -1.83, "PBEsol": -1.87, "RPBE": -1.7}, {"member": "Zr", "note": "In r²SCAN, on the faces, the cell without the guest is magnetic, which may be an artefact.", "r²SCAN": -1.4, "PBEsol": -1.57, "RPBE": -1.21}, {"member": "Nb", "note": "In r²SCAN, on the faces, the cell without the guest is magnetic, which may be an artefact.", "r²SCAN": -0.37, "PBEsol": -0.48, "RPBE": -0.26}, {"member": "Mo", "note": "In r²SCAN, on the faces, the cell without the guest is magnetic, which may be an artefact.", "r²SCAN": -0.11, "PBEsol": -0.14, "RPBE": -0.13}, {"member": "Pd", "note": "In r²SCAN, on the faces, the cell without the guest is magnetic, which may be an artefact.", "r²SCAN": -1.12, "PBEsol": -1.1, "RPBE": -1.15}, {"member": "Ag", "note": "In r²SCAN, on the faces, the cell without the guest is magnetic, which may be an artefact.", "r²SCAN": -2.0, "PBEsol": -2.01, "RPBE": -2.05}, {"member": "In", "note": "In r²SCAN, on the faces, the cell without the guest is magnetic, which may be an artefact.", "r²SCAN": -2.44, "PBEsol": -2.58, "RPBE": -2.38}, {"member": "Sn", "note": "In r²SCAN, on the faces, the cell without the guest is magnetic, which may be an artefact.", "r²SCAN": -2.62, "PBEsol": -2.72, "RPBE": -2.47}, {"member": "Hf", "note": "In r²SCAN, on the faces, the cell without the guest is magnetic, which may be an artefact.", "r²SCAN": -0.92, "PBEsol": -1.16, "RPBE": -0.84}, {"member": "Ta", "note": "In r²SCAN, on the faces, the cell without the guest is magnetic, which may be an artefact.", "r²SCAN": -0.15, "PBEsol": -0.25, "RPBE": -0.17}, {"member": "W", "note": "In r²SCAN, on the faces, the cell without the guest is magnetic, which may be an artefact.", "r²SCAN": -0.11, "PBEsol": -0.15, "RPBE": -0.13}, {"member": "Pt", "note": "In r²SCAN, on the faces, the cell without the guest is magnetic, which may be an artefact.", "r²SCAN": -0.72, "PBEsol": -0.74, "RPBE": -0.76}]}]}